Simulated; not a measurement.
{"formula": "Y2Te", "space_group": "Pnma", "property": "magnetic ground state among collinear orders", "method": {"name": "r²SCAN+rVV10", "program": "dft", "known_error": "On metals with no moment on V to Ni or in an f shell in our tests, it told rightly whether a magnet has a net moment or is an antiferromagnet in 4 of 7, gave moments to 7 of 18 that have no magnetic order, and made weak magnets' moments several times too large. Its competing phases and elements may have used any of our builds. Put on one zero, their energies agreed within 0.13 meV per atom in nine of ten, but about one magnetic run in fifty ended in another state."}, "notes": ["The moments are spins alone, and a site's is that within a sphere whose radius is about 0.4 of its atom's shortest bond.", "A label such as Y1 counts that element's sites, in the structure's order.", "The values with spin–orbit coupling rest on a further run, with no atom moved and the spins started along c. All the others leave it out.", "The polarisation is averaged over about 0.1 eV."], "caution": "Some of these results are doubtful; see the notes after them.", "values": {"magnetic_order": "ferromagnetic", "kind_of_order_is_decided_in_this_method": false, "net_moment_μB_per_formula_unit": 0.52, "magnetisation_T": 0.07, "site_moments_μB": {"Y1": 0.2, "Y2": 0.1, "Y3": 0.14, "Y4": 0.11, "Y6": 0.09}, "spin_polarisation_at_fermi_level_percent": 6, "with_spin_orbit": {"sizes_of_spin_moments_μB": {"Y": {"from": 0.02, "to": 0.19}}, "net_spin_moment_μB_per_formula_unit": 0.5}, "without_it_on_the_same_k_points": {"sizes_of_spin_moments_μB": {"Y": {"from": 0.02, "to": 0.19}}, "net_spin_moment_μB_per_formula_unit": 0.5}, "list_of_orders": [{"order": "parallel spins", "energy_meV_per_magnetic_atom": 0}, {"order": "spins opposed in all of the Y3–Y3 pairs at 7.33 Å", "energy_meV_per_magnetic_atom": 5.3}, {"order": "no moments", "energy_meV_per_magnetic_atom": 16.4}]}, "structure": {"cell": {"a": 21.878, "b": 4.096, "c": 11.56}, "sites": [["Y", "4c", 0.0159, 0.25, 0.1124], ["Y", "4c", 0.1094, 0.25, 0.8488], ["Y", "4c", 0.1581, 0.25, 0.5402], ["Y", "4c", 0.2673, 0.25, 0.2637], ["Y", "4c", 0.3528, 0.25, 0.5841], ["Y", "4c", 0.4661, 0.25, 0.8868], ["Te", "4c", 0.1265, 0.25, 0.2848], ["Te", "4c", 0.2398, 0.25, 0.9777], ["Te", "4c", 0.4296, 0.25, 0.1531]], "relaxed_in": "r²SCAN+rVV10", "starting_structure": "a guess, made by putting other elements into another crystal's structure, and relaxing or resizing it with learned potentials"}, "ground_state": {"method": "r²SCAN+rVV10", "program": "dft", "energy_above_hull_meV_per_atom": 1}, "notes_on_the_results": {"notes": ["By their coarse meshes of k-points, the list's energies can be several meV off.", "The magnetic order is undecided, since the lowest states are too close to rank with confidence. One of them has opposed spins and no net moment, and the values are for another. The pairs that Te bridges at over 140° are Y–Te–Y at 5.84 Å (143°). DFT often gives a metal weak moments that the real one lacks, so this one's may not be real.", "This is the lowest state found from 14 collinear starts. The list's distances and energies, per magnetic atom, are from rougher runs with fewer k-points, on the structure relaxed from parallel spins. With the full k-points, and relaxed only where that promised a gain, the best other state lies 3.7 meV per magnetic atom higher. Most of the moment lies outside the spheres of the atoms that count as magnetic, so these energies aren't couplings between those atoms' spins. The atoms that count as magnetic here are half of the Y."]}}